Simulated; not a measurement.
{"formula": "V3Ir4Al8", "space_group": "Pm-3m", "property": "Bader charges", "method": {"name": "r²SCAN, with Bader's analysis of the density", "program": "our DFT code", "known_error": "In our tests on over 100 crystals, our DFT code's and VASP's mean charges of an element differed by 0.01 e in the median, and by about 0.3 e at most, in perchlorates, where our DFT code's match a calculation with all the electrons."}, "notes": ["Sites are numbered by element in the order of the structure's list, and are given only where an element's atoms differ by 0.05 e or more.", "A Bader charge is not an oxidation state: in a salt it's usually smaller, and in an alloy it also counts how the atoms share the space.", "Our own script averages the atoms' charges, and gives any maximum of the density on a bond between two like atoms of a non-metal or metalloid to those atoms.", "Electrons between the atoms, as in an electride, count as an atom's unless the density has a maximum there.", "The values leave out spin–orbit coupling.", "The remaining notes are on the crystal's structure and ground state.", "r²SCAN can give a metal moments that are too large, or that the real one lacks, and can choose the wrong order."], "values": {"mean_charges_e": {"V": 0.62, "Ir": -4.25, "Al": 1.89}, "charges_of_unlike_sites_e": {"Ir1": -3.79, "Ir2": -4.4}, "mean_basin_volumes_Å3": {"V": 11.7, "Ir": 33.1, "Al": 6.2}}, "structure": {"cell": {"a": 6.012}, "sites": [["V", "3c", 0, 0.5, 0.5], ["Ir", "1b", 0.5, 0.5, 0.5], ["Ir", "3d", 0.5, 0, 0], ["Al", "8g", 0.243, 0.243, 0.243]], "relaxed_in": "r²SCAN", "starting_structure": "a guess, made by putting other elements into another crystal's structure, and relaxing or resizing it with learned potentials"}, "ground_state": {"method": "r²SCAN", "program": "our DFT code", "energy_above_hull_meV_per_atom": 0, "magnetic_order": "ferromagnetic"}, "run_times": {"this_property": ["Our DFT code, r²SCAN single point with Bader charges (15 atoms, 432 k-points, spin-polarised): 73 s on 4 vCPUs (AMD EPYC)."]}}